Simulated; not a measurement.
{"formula": "CuMnSe2", "space_group": "P-42m", "property": "magnetic ground state among collinear orders", "method": {"name": "r²SCAN", "program": "dft", "known_error": "On metals of V to Ni other than oxides and halides in our tests, it told rightly whether a magnet has a net moment or is an antiferromagnet in 82 of 96, made strong magnets' net moments 14% too large on average, and gave moments to 13 of 22 that have no magnetic order. Its competing phases and elements may have used any of our builds. Put on one zero, their energies agreed within 0.13 meV per atom in nine of ten, but about one magnetic run in fifty ended in another state."}, "notes": ["The moments are spins alone, and a site's is that within a sphere whose radius is about 0.4 of its atom's shortest bond.", "A label such as Cu1 counts that element's sites, in the structure's order.", "The polarisation is averaged over about 0.1 eV.", "Without a U, r²SCAN can turn an insulating sulfide or selenide with moments into a metal, as r²SCAN did GaV₄S₈ in our tests, though most such metals had no gap in HSE06 either.", "r²SCAN can give a metal moments that are too large, or that the real one lacks, and can choose the wrong order."], "caution": "Some of these results are doubtful; see the notes after them.", "structure": {"cell": {"a": 5.75, "c": 5.426}, "sites": [["Cu", "1a", 0, 0, 0], ["Cu", "1c", 0, 0, 0.5], ["Mn", "2e", 0.5, 0, 0], ["Se", "4n", 0.2501, 0.2501, 0.2602]], "relaxed_in": "r²SCAN", "starting_structure": "a guess, made by putting other elements into another crystal's structure, and relaxing or resizing it with learned potentials"}, "values": {"magnetic_order": "ferromagnetic", "kind_of_order_is_decided_in_this_method": true, "net_moment_μB_per_formula_unit": 4.0, "magnetisation_T": 0.52, "site_moments_μB": {"Cu1": -0.09, "Cu2": -0.19, "Mn": 3.99, "Se": -0.09}, "spin_polarisation_at_fermi_level_percent": 100, "whole_band_gap_of_the_insulating_spin_eV": 1.85, "list_of_orders": [{"order": "parallel spins", "energy_meV_per_magnetic_atom": 0}, {"order": "spins opposed in none of the Mn–Mn pairs at 4.07 Å, half at 5.43 Å and none at 5.75 Å", "energy_meV_per_magnetic_atom": 35}, {"order": "spins opposed in half of the Mn–Mn pairs at 4.07 Å, all at 5.43 Å and all at 5.75 Å", "energy_meV_per_magnetic_atom": 54}, {"order": "spins opposed in half of the Mn–Mn pairs at 4.07 Å, none at 5.43 Å and half at 5.75 Å", "energy_meV_per_magnetic_atom": 69}, {"order": "spins opposed in all of the Mn–Mn pairs at 4.07 Å, none at 5.43 Å and none at 5.75 Å", "energy_meV_per_magnetic_atom": 138}]}, "ground_state": {"method": "r²SCAN", "program": "dft", "energy_above_hull_meV_per_atom": 57}, "notes_on_the_results": {"notes": ["By their coarse meshes of k-points, the list's energies can be several meV off.", "This is the lowest state found from nine collinear starts. The list's distances and energies, per Mn, are from rougher runs with fewer k-points, on the structure relaxed from parallel spins. With the two compared states relaxed and with the full k-points, the best other state of short period (spins opposed in half of the pairs at 4.07 Å, all at 5.43 Å and all at 5.75 Å) lies 51 meV per Mn higher. An order that turns over less often, as with two layers up and two down, or unevenly, as with one spin in four, lies closer to parallel spins, at +35 meV per Mn in the rougher runs, but isn't counted as the best other state. The list leaves out further states, from +73 up.", "It is a half-metal, with its gap in the minority spin."]}}